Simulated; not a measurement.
{"what": "One Ar atom of 25 eV hits Si(100)-(2×1), with one Cl on each dimer atom, along the normal, as an ion from a plasma would", "aimed_at": "point 1 of an evenly scattered sequence", "series": "Other records change one of the energy, the projectile, the angle, the aim and the surface.", "method": "Born–Oppenheimer dynamics on r²SCAN forces from plane-wave PAW DFT in VASP, at a cutoff of 400 eV, with the PAW files Si_GW, H_GW, Cl_h and Ar_GW, the Γ point, Gaussian smearing of 0.08 eV and no dipole correction. Our script moved the atoms by velocity Verlet, with a varying time step. The slab was relaxed in r²SCAN, to forces of 0.03 eV/Å, and starts at rest, with no thermal or zero-point motion. The Ar arrives as a neutral atom with 25 eV far from the surface, and stands for an ion that has been neutralised on its way in. The atoms at the slab's back are on weak springs, with friction and a mass of at least 16 daltons, so that they take up the shock as a deep solid would. Atoms over 6.1 Å to the side of the first contact have a weaker friction, which takes up what would have spread sideways, unless the projectile has touched them or they're off their sites. Spin-polarised states are tried as atoms come loose. They're also tried every 70 steps while a bond is broken. If a trial's state is lower, and the atom or group that gains the moment is loose, that gets the difference back as motion, having been pulled back by too high a state. Otherwise the difference is lost. Whatever comes clear of the slab is taken out of the cell, and its energy is corrected for the rest of its way by calculating it and the slab apart. The run ends 60 fs after the last atom had 1 eV or was on its way out, or at a limit of time or steps. It goes on for up to 510 fs after the hardest collision while a halogen, or a projectile heavier than He, is driven in and most of the energy is potential, since it may then rebound. If a bond has changed, an atom other than H is over 2 Å from its place, or the slab has gained or lost an atom, it's then relaxed with its back held, which is a sudden quench.", "surface": "The slab was cut from the bulk crystal, with 7 atomic layers and an H-capped back. The lowest 2 layers and their H are held. For this impact it was repeated sideways, to 2 times the area and thickened by 2.7 Å of its crystal. The cell is Si₁₄₄Cl₁₆H₃₂, over 236 Å², and 13.6 Å thick. Here only 64 atoms count as its back, and the rest are free.", "known_errors": "This is one trajectory, and no yield or mean. The first collision changes smoothly with the aim and the energy, but what leaves and what damage stays can change wholly with a shift of a few tenths of an Å, as a real surface's vibrations would bring. The surface is undamaged, where one under a plasma is soon disordered. The electrons stay in their ground state, so an ion's neutralisation energy and any heating of the electrons are left out. Along the part of its path that lies no more than 1 Å outside the slab, Lindhard and Scharff's formula puts the projectile's loss to them at 1.6 eV (7% of its energy), which is only a rough guide for so slow an atom. The usual cells' sizes and frictions were tested with the learned potential NEP89 and a ZBL repulsion, on 780 impacts of Ar at 25 to 75 eV on 13 surfaces, against cells of about 800 to 1,500 atoms, which for the amorphous ones were wider but no deeper. The projectile's fate was the same in 97%, and the energy that it kept differed by a mean 0.4% of the impact's. Where either cell lost an atom off its top, both lost as many in about 70%. The counts of broken bonds differed by 28% of their mean. This sort of impact hasn't been checked against measurements.", "depths": "Depths count down from the host's top, which is the highest atom of its own elements in the slab at rest, outside any loose molecule, and are negative above that. Bonds are judged by distance.", "first_atoms_near_the_line_of_flight_in_r²SCAN": [{"atom": "Si", "depth_Å": 1.21, "off_the_line_by_Å": 1.91, "bonded_to": "4 Si", "its_shortest_bond_Å": 2.35}, {"atom": "Si", "depth_Å": 2.45, "off_the_line_by_Å": 0.14, "bonded_to": "4 Si", "its_shortest_bond_Å": 2.37}, {"atom": "Si", "depth_Å": 3.84, "off_the_line_by_Å": 1.84, "bonded_to": "4 Si", "its_shortest_bond_Å": 2.37}, {"atom": "Si", "depth_Å": 6.65, "off_the_line_by_Å": 1.81, "bonded_to": "4 Si", "its_shortest_bond_Å": 2.34}], "outcome_in_r²SCAN": "The Ar hasn't left by the end, when it's 3.2 Å beneath the host's top, with 0.1 eV of kinetic energy. Nothing leaves within 569 fs. The impact reaches the slab's back, so the slab wasn't relaxed.", "the_trajectory_in_r²SCAN": {"fs": 569, "steps": 230, "the_projectile's_greatest_depth_Å": 4.11, "its_closest_approaches_Å": {"Cl": 2.63, "Si": 1.61}, "falls_to_a_lower_electronic_state": ["0.08 eV at 99 fs", "0.09 eV at 518 fs"], "greatest_kinetic_energy_of_one_of_the_slab's_atoms_eV": {"Si": {"in_the_trajectory": 11.79, "from_a_head-on_collision_of_two_free_atoms": 24.24}, "Cl": {"in_the_trajectory": 0.15, "from_a_head-on_collision_of_two_free_atoms": 24.91}}, "where_the_energy_is_at_the_end_eV": {"the_motion_of_all_that_left": 0.0, "the_motion_of_all_that_stayed": 3.14, "potential_energy": 10.83, "taken_up_by_friction": 11.05, "lost_in_changes_of_electronic_state": 0.17, "lost_by_the_total's_error": -0.19}, "some_steps": {"columns": ["fs", "the projectile's depth, Å", "its kinetic energy, eV", "its nearest atom, Å", "the slab's kinetic energy, eV", "the potential energy, eV"], "rows": [[1.2, -4.56, 25.04, "Cl 3.69", 0.0, -0.03], [7.1, -3.91, 24.97, "Cl 3.26", 0.0, 0.05], [13.0, -3.26, 24.62, "Cl 2.91", 0.0, 0.42], [19.0, -2.61, 23.91, "Cl 2.69", 0.02, 1.15], [25.1, -1.96, 23.44, "Cl 2.64", 0.11, 1.56], [31.2, -1.31, 23.7, "Cl 2.76", 0.25, 1.19], [37.3, -0.66, 23.59, "Si 2.72", 0.35, 1.23], [43.4, -0.02, 21.18, "Si 2.35", 0.43, 3.57], [57.3, 1.11, 5.46, "Si 1.61", 5.86, 13.94], [103.3, 1.72, 0.11, "Si 2.89", 7.2, 17.83], [269.2, 2.89, 0.34, "Si 2.61", 6.09, 14.6], [389.2, 3.99, 0.17, "Si 3.16", 4.54, 12.65], [557.2, 3.27, 0.08, "Si 2.65", 2.77, 11.28]]}}, "the_hardest_collision": {"about": "The step with the greatest force on the projectile, before anything had left. Its potential energy counts from the slab at rest and the projectile far away, and is a single point in each method on r²SCAN's structures. ", "fs": 57.3, "depth_Å": 1.11, "nearest_atom": "Si", "distance_Å": 1.61, "r²SCAN_force_eV_per_Å": 26.2, "the_projectile's_kinetic_energy_eV": 5.46, "potential_energy_eV": {"r²SCAN": 13.94, "r²SCAN+rVV10": 13.75, "PBEsol": 13.03, "RPBE": 14.48}, "the_methods'_spread": "1.45 eV, which is 6% of the impact's energy"}, "starting_structure": {"about": "36 atoms at and beneath the first contact, relaxed in r²SCAN. All places are in Cartesian Å, with x and y from the aim, and z from the host's top. The line of flight crosses x = y = 0 at z = 3.93.", "cell": [[10.872, 10.872, 0.0], [-10.872, 10.872, 0.0], [0.0, 0.0, 27.6]], "r²SCAN_gap_on_these_k-points_eV": 1.22, "atoms": ["Cl -0.15 2.74 1.94", "Cl -2.87 0.03 1.94", "Cl 2.59 0.01 1.93", "Cl -0.13 -2.71 1.93", "Si -0.64 3.23 0.00", "Si -3.36 0.52 0.00", "Si 4.79 -2.20 0.00", "Si 2.08 -4.92 0.00", "Si 3.08 -0.49 0.00", "Si 0.37 -3.21 0.00", "Si -2.35 4.94 0.00", "Si -5.07 2.23 0.00", "Si -1.56 1.44 -1.21", "Si 1.16 4.16 -1.21", "Si -4.28 -1.28 -1.21", "Si 3.87 -4.00 -1.21", "Si 1.29 -1.41 -1.21", "Si 4.01 1.30 -1.21", "Si -1.43 -4.13 -1.21", "Si -4.15 4.02 -1.21", "Si -0.14 0.01 -2.45", "Si 2.58 2.73 -2.45", "Si -2.86 -2.70 -2.45", "Si 2.58 -2.71 -2.69", "Si -2.85 2.73 -2.69", "Si 5.30 0.01 -2.69", "Si 1.22 1.37 -3.84", "Si -1.49 -1.35 -3.84", "Si 3.94 -1.35 -4.02", "Si 1.23 -4.07 -4.02", "Si -1.49 4.08 -4.02", "Si -4.21 1.37 -4.02", "Si 2.56 0.04 -5.29", "Si -0.16 -2.68 -5.29", "Si -0.10 2.70 -5.29", "Si -2.82 -0.02 -5.29"]}, "run_times": ["r²SCAN relaxation in VASP (192 atoms): 1,309 s on 32 vCPUs (AMD EPYC).", "single points of a free atom or molecule in VASP, in several spin states (r²SCAN) (1 atoms): 32 s on 16 vCPUs (AMD EPYC).", "a leg of a r²SCAN trajectory in VASP, 6 runs (193 atoms): 4,501 to 8,319 s each on 32 vCPUs (AMD EPYC, Intel Xeon).", "single points in VASP (r²SCAN, r²SCAN+rVV10, PBEsol, RPBE), 2 runs (192 to 193 atoms): 599 to 635 s each on 32 vCPUs (AMD EPYC).", "single points of a free atom or molecule in VASP, in several spin states (r²SCAN, r²SCAN+rVV10, PBEsol, RPBE) (1 atoms): 54 s on 16 vCPUs (AMD EPYC).", "r²SCAN single point in VASP, with Bader's charges by critic2 (192 atoms): 836 s on 32 vCPUs (Intel Xeon)."]}